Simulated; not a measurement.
{"property": "nucleation of a metal on a surface: a small cluster, flat against heaped", "metal": "Bi", "atoms": 5, "substrate": "monolayer h-BN", "series": ["Bi clusters on monolayer h-BN, by the number of atoms", "Clusters of 5 atoms on monolayer h-BN, by the metal", "Clusters of 5 Bi atoms, by the substrate"], "slab": "It's one free-standing layer. Its cell has 50 atoms.", "method": "Plane-wave PAW DFT, with a dipole correction, a 2×2 k-mesh and 0.03 eV of Gaussian smearing, from which the energies are extrapolated to none. r²SCAN+rVV10 (cutoff 510 eV) chose the structures. PBEsol (510 eV) and rev-vdW-DF2 (510 eV) relaxed those again wherever they give a value, with no wider search. Each of these has its own lattice constant. In the DFT code each final energy had a search for lower electronic states with collinear spins, which doesn't try every magnetic order. There is no spin–orbit, zero-point or thermal term, and no vibrations were calculated. The free atom is in each method's lowest state, which needn't be the real atom's.", "search": "The learned potentials PET-MAD-S v1.6.0 and PET-OMat-S v1.0.0 (with D3) and a third one relaxed 526 random, grown and altered starts, and any that split or came within 4.3 Å of its periodic image was dropped. r²SCAN+rVV10 at 450 eV on a 1×1 k-mesh shifted off Γ began to relax 15 of their low structures, and went on with 5, of which 3 had the full settings. A potential also chose some of the relaxations' steps, but every structure here ends on DFT's own forces (at most 0.06 eV/Å, or 0.08 in the other relaxed methods).", "definitions": "A cluster is heaped if an atom sits on top of others, or stands over 1.2 Å above one and clearly further from the slab, so an upright one counts. Any other is called flat, and can be tilted, puckered or even three-dimensional. Either may be a saddle. One under which a bond of the slab has parted counts apart, as reacted. Reactions, alloying and defects weren't searched for. But for their difference, the energies are of the lower of flat and heaped, and a positive binding is a gain.", "known_errors": "This method missed our own marks against measurements. In r²SCAN+rVV10, dimers' binding on metals had a median error of 47% (0.09 eV; always guessing the measured median gives 34%), too strong in 6 of 14, with the right sign in 10 of 11 changes over 0.1 eV. Lone atoms' binding, nearly all on metals, had a median error of 26% (0.53 eV; always guessing the measured median gives 15%), too strong in 21 of 26, with the right sign in 48 of 62 changes over 0.1 eV. Whether the flat cluster of six is the lower gave the observed wetting in 50 of 59 pairs, and wrongly said 'wets' in 9 and 'does not wet' in 0, while guessing that metals alone are wetted gets 50. No nitride, silica or passivated face was among these. A search of twice the effort from another seed, on 25 random pairs of this sort, ended over 0.1 eV lower for 8 of 129 structures and as much higher for 1 (by at most 1.2 eV, or 11% of that one's binding against free atoms). It found 6 forms that the first hadn't, and missed 3. With a denser mesh (and a metal one layer thicker) or a wider sheet, the binding per atom of 12 clusters of four against free atoms moved by at most 0.09 eV (2%). Heaped less flat moved by at most 0.11 eV (10% of its mean size), but for one case whose new search missed the lowest heap, by 2.0 eV.", "doubts": ["Some of these results are doubtful; see the notes after them."], "energies_eV": {"heaped less flat, for the whole cluster (positive if flat is lower)": {"r²SCAN+rVV10": -0.92, "PBEsol": -1.11, "rev-vdW-DF2": -0.83}, "binding per atom, against lone adatoms": {"r²SCAN+rVV10": 1.78, "PBEsol": 2.23, "rev-vdW-DF2": 2.03}, "binding of the last atom, against a lone adatom": {"r²SCAN+rVV10": 1.25, "PBEsol": 1.63, "rev-vdW-DF2": 1.46}, "binding per atom, against free atoms": {"r²SCAN+rVV10": 1.96, "PBEsol": 2.28, "rev-vdW-DF2": 2.22}, "binding against two clusters, of 3 and 2 atoms": {"r²SCAN+rVV10": 2.31, "PBEsol": 2.55, "rev-vdW-DF2": 2.14}}, "agreement_on_the_sign": {"heaped less flat, for the whole cluster (positive if flat is lower)": "all 3 methods agree", "binding per atom, against lone adatoms": "all 3 methods agree"}, "structures_in_r²SCAN+rVV10": {"surface_cell_ang": [[12.5, 0.0], [6.25, 10.82]], "flat": {"shape": "planar", "raised_atoms": 0, "distances_between_neighbours_ang": [2.83, 2.83, 2.89, 2.89, 2.97], "each_atom's_nearest_in_the_slab_ang": ["B 3.79", "N 3.67", "N 3.68", "N 3.66", "N 3.76"], "heights_over_the_clean_slab's_highest_atom_but_H_ang": [3.7, 3.62, 3.63, 3.59, 3.67], "largest_move_of_a_slab_atom_but_H_ang": 0.08, "bader_charge_e": 0.09, "atoms'_Hirshfeld_moments_muB": [-0.3, 0.5, 0.5, 0.5, -0.3], "moment_of_the_cell_muB": 1.0, "highest_filled_and_lowest_empty_level_on_the_mesh_from_the_vacuum_eV": [-5.11, -4.45], "binding_within_the_cluster_lifted_off_and_frozen_eV": 8.04, "binding_of_that_frozen_cluster_to_the_slab_eV": 0.84, "distance_to_its_periodic_image_ang": 7.9, "atoms_from_its_middle_ang": ["Bi 0.04 2.47 0.05", "Bi 2.32 0.80 -0.02", "Bi -2.30 0.76 -0.01", "Bi 1.38 -2.02 -0.05", "Bi -1.44 -2.00 0.02"], "nearest_slab_atoms_ang": ["N 1.26 -1.64 -3.69", "N 2.51 0.52 -3.67", "N -2.49 0.52 -3.68", "N -1.24 -1.64 -3.72", "B 0.01 1.97 -3.70", "B 2.51 -2.36 -3.65", "B 2.51 1.97 -3.67", "B -2.49 -2.36 -3.67", "B -2.49 1.97 -3.67", "B 0.01 -2.36 -3.69", "N 1.26 2.69 -3.69", "B 1.26 -0.20 -3.69", "N -1.24 2.69 -3.69", "B -1.23 -0.20 -3.71", "B 3.76 -0.20 -3.63", "B -3.74 -0.20 -3.64"]}, "heaped": {"shape": "three-dimensional", "raised_atoms": 1, "distances_between_neighbours_ang": [2.96, 2.99, 3.0, 3.02, 3.02, 3.03, 3.04], "each_atom's_nearest_in_the_slab_ang": ["N 4.13", "B 4.20", "N 3.61", "B 3.57", "N 6.23"], "heights_over_the_clean_slab's_highest_atom_but_H_ang": [4.06, 4.09, 3.4, 3.51, 6.13], "largest_move_of_a_slab_atom_but_H_ang": 0.08, "bader_charge_e": 0.07, "atoms'_Hirshfeld_moments_muB": [-0.1, -0.1, 0.1, 0.8, 0.2], "moment_of_the_cell_muB": 1.0, "highest_filled_and_lowest_empty_level_on_the_mesh_from_the_vacuum_eV": [-4.35, -3.05], "binding_within_the_cluster_lifted_off_and_frozen_eV": 9.17, "binding_of_that_frozen_cluster_to_the_slab_eV": 0.63, "distance_to_its_periodic_image_ang": 8.4, "atoms_from_its_middle_ang": ["Bi -1.51 1.27 -0.17", "Bi 1.21 -1.57 -0.15", "Bi 1.43 1.36 -0.84", "Bi -1.73 -1.66 -0.73", "Bi 0.60 0.60 1.89"], "nearest_slab_atoms_ang": ["B -1.92 -1.92 -4.28", "N 0.58 0.96 -4.32", "B 1.83 0.24 -4.30", "B 0.58 2.40 -4.28", "N -0.67 -1.20 -4.32", "N 3.08 0.96 -4.27", "N -3.17 -1.20 -4.28", "N 1.83 3.13 -4.26", "N -1.92 -3.37 -4.26", "B 3.08 2.40 -4.25"]}}, "lone_adatom": {"binding_against_the_free_atom_eV": {"r²SCAN+rVV10": 0.18, "PBEsol": 0.05, "rev-vdW-DF2": 0.18}, "in_r²SCAN+rVV10": {"each_atom's_nearest_in_the_slab_ang": ["B 3.86"], "heights_over_the_clean_slab's_highest_atom_but_H_ang": [3.58], "largest_move_of_a_slab_atom_but_H_ang": 0.03, "bader_charge_e": 0.03, "atoms'_Hirshfeld_moments_muB": [2.8], "moment_of_the_cell_muB": 3.0, "highest_filled_and_lowest_empty_level_on_the_mesh_from_the_vacuum_eV": [-5.41, -2.76]}}, "free_atom's_unpaired_electrons": {"r²SCAN+rVV10": 3.0, "PBEsol": 3.0, "rev-vdW-DF2": 3.0, "HSE06+D3(BJ)": 3.0}, "clean_slab_in_r²SCAN+rVV10": {"band_edges_from_the_vacuum_on_a_3x3_mesh_through_Gamma_eV": [-6.04, -0.84]}, "other_runs": "Those of the lone adatom, the clean slab and the other references are in this pair's record of two atoms, and each smaller cluster's in its own.", "notes_on_the_results": {"doubts": ["The program questioned the state or energy of the flat cluster in r²SCAN+rVV10 (unconfirmed_state)."]}, "run_times": ["relaxations with a learned potential, and not DFT, 5 runs (55 atoms): 1 to 13 s each on one shared H100.", "search for a cluster's structures on the learned potential PET-MAD-S v1.6.0 (55 atoms): 441 s on 8 vCPUs (AMD EPYC).", "search for a cluster's structures on the learned potential PET-OMat-S v1.0.0 (55 atoms): 320 s on 8 vCPUs (Intel Xeon).", "r²SCAN+rVV10 points of a first look at a cluster, in the DFT code, 7 runs (55 atoms): 44 to 158 s each on 8 vCPUs (AMD EPYC, AMD EPYC 9755, Intel Xeon).", "r²SCAN+rVV10 points of a first look at a cluster (first steps chosen on PET-MAD-S v1.6.0, corrected to them), in the DFT code, 5 runs (55 atoms): 75 to 178 s each on 8 vCPUs (AMD EPYC 9755, Intel Xeon).", "r²SCAN+rVV10 points of a first look at a cluster (first steps chosen on PET-OMat-S v1.0.0, corrected to them), in the DFT code, 3 runs (55 atoms): 124 to 167 s each on 8 vCPUs (AMD EPYC 9755, Intel Xeon).", "r²SCAN+rVV10 points that relax a cluster, in the DFT code, 3 runs (55 atoms): 23 to 153 s each on 8 vCPUs (AMD EPYC, AMD EPYC 9755, Intel Xeon).", "r²SCAN+rVV10 points that relax a cluster (first steps chosen on PET-OMat-S v1.0.0, corrected to them), in the DFT code (55 atoms): 52 s on 8 vCPUs (AMD EPYC).", "r²SCAN+rVV10 points that relax a cluster (first steps chosen on PET-MAD-S v1.6.0, corrected to them), in the DFT code (55 atoms): 35 s on 8 vCPUs (AMD EPYC 9755).", "r²SCAN+rVV10 points that relax a cluster, with the search for lower states, in the DFT code, 3 runs (55 atoms): 228 to 411 s each on 16 vCPUs (AMD EPYC 9755, Intel Xeon).", "PBEsol points that relax a cluster, with the search for lower states, in the DFT code, 2 runs (55 atoms): 79 to 107 s each on 16 vCPUs (Intel Xeon, Intel Xeon 6975P-C).", "rev-vdW-DF2 points that relax a cluster, with the search for lower states, in the DFT code, 2 runs (55 atoms): 65 to 177 s each on 16 vCPUs (AMD EPYC, Intel Xeon).", "r²SCAN+rVV10 single points of a cluster lifted off its slab, with the search for lower states, in the DFT code, 2 runs (5 atoms): 117 to 167 s each on 8 vCPUs (AMD EPYC, AMD EPYC 9755)."]}